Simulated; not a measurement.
{"series": "Adsorption of the methylaluminium chlorides on α-cristobalite SiO₂(101) with 2.4 OSiMe₃ and 2.4 OH per nm², beyond DFT", "what_changes": "the number of Cl", "about": "These values are gathered from the members' own records, and the series may have further members that aren't given here. A pair of members is compared in the methods that have both. The methods disagree on it if two put it in opposite orders, each by more than any stated margin, and it's otherwise too close to tell if one is within that margin. Signs are counted likewise. A percentage is null where the mean size is within the margin. Agreement between methods doesn't show that they're right.", "quantities": [{"quantity": "adsorption energy, in eV", "methods_and_checks": ["Plane-wave PAW DFT, with one adsorbate in a periodic slab's cell. A learned potential proposed the poses, r²SCAN+rVV10 relaxed the best, and the other functionals took its lowest structure, which they relaxed again on metals and left as it was elsewhere, so another form may be lower in them. Each value is for the lowest structure found in which the adsorbate stays whole, counted from the clean slab and the free adsorbate, and is negative for binding. A member that reacted in every start, or in effect in its lowest structure, is missing. Reactions weren't searched for and no barrier was calculated, so a member with no remark on a lower product may be only metastable too. Members can also differ in their cell, as each one's coverage shows, and unlike surfaces in their slab's thickness and in how fully they're ended. The methods beyond DFT are single points on r²SCAN+rVV10's structures. The RPA takes the whole slab and PBEsol's orbitals, and rSE adds renormalised single excitations. A CCSD(T)-corrected value is RPA+rSE's on the slab, or failing that r²SCAN+rVV10's, plus CCSD(T)'s difference from it on a capped cluster."], "members": [{"member": "AlMe3", "note": "0.6 per nm²; Al bonded to the surface's O at 2.01 Å, reaching below the outermost atoms; counted from the monomer, though its vapour can be largely dimers; in r²SCAN+rVV10 its class is unchecked against measurements; its own record has a doubt; in CCSD(T) its class is unchecked against measurements", "CCSD(T)-corrected": -0.89, "RPA+rSE": -0.92, "RPA": -0.64, "r²SCAN+rVV10": -0.98, "rev-vdW-DF2": -0.76, "RPBE-D3": -0.66, "HSE06-D3": -0.97, "ωB97M-V": -1.05}, {"member": "AlMe2Cl", "note": "0.6 per nm²; Al bonded to the surface's O at 1.96 Å, reaching below the outermost atoms; counted from the monomer, though its vapour can be largely dimers; in r²SCAN+rVV10 its class is unchecked against measurements; its own record has a doubt; in CCSD(T) its class is unchecked against measurements", "CCSD(T)-corrected": -1.14, "RPA+rSE": -1.15, "RPA": -0.9, "r²SCAN+rVV10": -1.22, "rev-vdW-DF2": -0.99, "RPBE-D3": -0.86, "HSE06-D3": -1.22, "ωB97M-V": -1.3}, {"member": "AlCl3", "note": "0.6 per nm²; Al bonded to the surface's O at 1.89 Å, hydrogen-bonded, reaching below the outermost atoms; counted from the monomer, though its vapour can be largely dimers; in r²SCAN+rVV10 its class is unchecked against measurements; its own record has a doubt; in CCSD(T) its class is unchecked against measurements", "CCSD(T)-corrected": -1.53, "RPA+rSE": -1.51, "RPA": -1.29, "r²SCAN+rVV10": -1.59, "rev-vdW-DF2": -1.35, "RPBE-D3": -1.19, "HSE06-D3": -1.65, "ωB97M-V": -1.68}], "agreement": {"margin": 0.05, "all methods": {"on_each_member's_sign": {"agree": 3, "disagree": 0}, "on_each_pair's_order": {"agree": 3, "disagree": 0}}, "RPA+rSE against CCSD(T)-corrected": {"on_each_member's_sign": {"agree": 3, "disagree": 0}, "on_each_pair's_order": {"agree": 3, "disagree": 0}, "mean_difference": -0.00667, "mean_absolute_difference_as_percent_of_the_mean_size": 1.7, "mean_absolute_difference_in_changes_between_members_as_percent_of_their_mean_size": 7.8}, "RPA against CCSD(T)-corrected": {"on_each_member's_sign": {"agree": 3, "disagree": 0}, "on_each_pair's_order": {"agree": 3, "disagree": 0}, "mean_difference": 0.243, "mean_absolute_difference_as_percent_of_the_mean_size": 20.5, "mean_absolute_difference_in_changes_between_members_as_percent_of_their_mean_size": 1.6}, "r²SCAN+rVV10 against CCSD(T)-corrected": {"on_each_member's_sign": {"agree": 3, "disagree": 0}, "on_each_pair's_order": {"agree": 3, "disagree": 0}, "mean_difference": -0.0767, "mean_absolute_difference_as_percent_of_the_mean_size": 6.5, "mean_absolute_difference_in_changes_between_members_as_percent_of_their_mean_size": 4.7}, "rev-vdW-DF2 against CCSD(T)-corrected": {"on_each_member's_sign": {"agree": 3, "disagree": 0}, "on_each_pair's_order": {"agree": 3, "disagree": 0}, "mean_difference": 0.153, "mean_absolute_difference_as_percent_of_the_mean_size": 12.9, "mean_absolute_difference_in_changes_between_members_as_percent_of_their_mean_size": 7.8}, "RPBE-D3 against CCSD(T)-corrected": {"on_each_member's_sign": {"agree": 3, "disagree": 0}, "on_each_pair's_order": {"agree": 3, "disagree": 0}, "mean_difference": 0.283, "mean_absolute_difference_as_percent_of_the_mean_size": 23.9, "mean_absolute_difference_in_changes_between_members_as_percent_of_their_mean_size": 17.2}, "HSE06-D3 against CCSD(T)-corrected": {"on_each_member's_sign": {"agree": 3, "disagree": 0}, "on_each_pair's_order": {"agree": 3, "disagree": 0}, "mean_difference": -0.0933, "mean_absolute_difference_as_percent_of_the_mean_size": 7.9, "mean_absolute_difference_in_changes_between_members_as_percent_of_their_mean_size": 6.2}, "ωB97M-V against CCSD(T)-corrected": {"on_each_member's_sign": {"agree": 3, "disagree": 0}, "on_each_pair's_order": {"agree": 3, "disagree": 0}, "mean_difference": -0.157, "mean_absolute_difference_as_percent_of_the_mean_size": 13.2, "mean_absolute_difference_in_changes_between_members_as_percent_of_their_mean_size": 1.6}}}]}